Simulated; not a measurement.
{"formula": "Nb2Pt3S8", "space_group": "Pbam", "property": "infrared spectrum", "method": {"name": "r²SCAN, from the harmonic vibrations at Γ and the Born charges", "program": "dft", "known_error": "In our tests of r²SCAN on 200 measured infrared and Raman lines of 41 crystals, half of the frequencies were within 1.6% and nine in ten within 7%, soft ones worst, but no intensity was compared with a measurement."}, "notes": ["By symmetry, the optical modes are 12Ag + 12B1g + 6B2g + 6B3g, seen in Raman spectra alone; 6B1u + 13B2u + 13B3u, seen in infrared spectra alone; and 7Au, seen in neither.", "Only a few kinds of bond are examined in naming a mode's motion, so it may also stretch others.", "The lines are at their harmonic, transverse frequencies. Stability away from Γ wasn't calculated. Intensities are areas, averaged over directions and for a mole of the formula as it's written. A relative one has the largest as 100, and is null where symmetry forbids the line. Brackets give the direction of the field that is absorbed. Only the main shares of the kinetic energy are given.", "The values leave out spin–orbit coupling."], "structure": {"cell": {"a": 10.62, "b": 14.566, "c": 3.471}, "sites": [["Pt", "2a", 0, 0, 0], ["Pt", "4g", 0.1421, 0.2741, 0], ["Nb", "4h", 0.197, 0.8761, 0.5], ["S", "4g", 0.0301, 0.8419, 0], ["S", "4g", 0.2201, 0.999, 0], ["S", "4h", 0.0716, 0.371, 0.5], ["S", "4h", 0.2362, 0.7098, 0.5]], "relaxed_in": "r²SCAN", "starting_structure": "a guess, made by putting other elements into another crystal's structure, and relaxing or resizing it with learned potentials"}, "values": {"infrared_active_lines": 32, "strongest_line_cm-1": 325, "its_intensity_km_per_mol": 553, "total_intensity_km_per_mol": 1395, "highest_polar_longitudinal_frequency_cm-1": 405, "lines": [{"frequency_cm-1": 25, "symmetry": "B2g", "relative_intensity": null, "raman_active": true, "kinetic_energy": "Pt 49%, S 29%, Nb 22%"}, {"frequency_cm-1": 34, "symmetry": "Ag", "relative_intensity": null, "raman_active": true, "kinetic_energy": "Pt 63%, S 24%"}, {"frequency_cm-1": 40, "symmetry": "B3g", "relative_intensity": null, "raman_active": true, "kinetic_energy": "Pt 58%, S 26%, Nb 16%"}, {"frequency_cm-1": 41, "symmetry": "Au", "relative_intensity": null, "raman_active": false, "kinetic_energy": "Pt 68%, S 20%"}, {"frequency_cm-1": 52, "symmetry": "B3u (∥ a)", "relative_intensity": 0, "raman_active": false, "kinetic_energy": "Pt 75%, S 24%"}, {"frequency_cm-1": 54, "symmetry": "B1g", "relative_intensity": null, "raman_active": true, "kinetic_energy": "Pt 68%, S 23%"}, {"frequency_cm-1": 60, "symmetry": "Au", "relative_intensity": null, "raman_active": false, "kinetic_energy": "Pt 92%"}, {"frequency_cm-1": 62, "symmetry": "B1u (∥ c)", "relative_intensity": 6, "raman_active": false, "kinetic_energy": "Pt 93%"}, {"frequency_cm-1": 65, "symmetry": "B2u (∥ b)", "relative_intensity": 0, "raman_active": false, "kinetic_energy": "Pt 70%, S 21%"}, {"frequency_cm-1": 73, "symmetry": "Ag", "relative_intensity": null, "raman_active": true, "kinetic_energy": "Pt 65%, S 19%, Nb 16%"}, {"frequency_cm-1": 75, "symmetry": "B2u (∥ b)", "relative_intensity": 0, "raman_active": false, "kinetic_energy": "Pt 67%, S 26%"}, {"frequency_cm-1": 76, "symmetry": "B3u (∥ a)", "relative_intensity": 2, "raman_active": false, "kinetic_energy": "Pt 60%, S 22%, Nb 18%"}, {"frequency_cm-1": 87, "symmetry": "B1g", "relative_intensity": null, "raman_active": true, "kinetic_energy": "Pt 66%, S 19%, Nb 15%"}, {"frequency_cm-1": 106, "symmetry": "B2g", "relative_intensity": null, "raman_active": true, "kinetic_energy": "S 40%, Nb 32%, Pt 28%"}, {"frequency_cm-1": 107, "symmetry": "B3g", "relative_intensity": null, "raman_active": true, "kinetic_energy": "S 42%, Nb 39%, Pt 18%"}, {"frequency_cm-1": 113, "symmetry": "Au", "relative_intensity": null, "raman_active": false, "kinetic_energy": "Nb 48%, S 36%, Pt 16%"}, {"frequency_cm-1": 115, "symmetry": "B1u (∥ c)", "relative_intensity": 22, "raman_active": false, "kinetic_energy": "Nb 40%, S 34%, Pt 26%"}, {"frequency_cm-1": 115, "symmetry": "B3u (∥ a)", "relative_intensity": 2, "raman_active": false, "kinetic_energy": "Pt 87%"}, {"frequency_cm-1": 123, "symmetry": "B2u (∥ b)", "relative_intensity": 0, "raman_active": false, "kinetic_energy": "Pt 83%"}, {"frequency_cm-1": 126, "symmetry": "B1g", "relative_intensity": null, "raman_active": true, "kinetic_energy": "Nb 46%, S 35%, Pt 19%"}, {"frequency_cm-1": 127, "symmetry": "Ag", "relative_intensity": null, "raman_active": true, "kinetic_energy": "Nb 48%, S 39%"}, {"frequency_cm-1": 138, "symmetry": "B2u (∥ b)", "relative_intensity": 0, "raman_active": false, "kinetic_energy": "Pt 38%, Nb 36%, S 26%"}, {"frequency_cm-1": 151, "symmetry": "B3u (∥ a)", "relative_intensity": 0, "raman_active": false, "kinetic_energy": "Nb 45%, Pt 29%, S 25%"}, {"frequency_cm-1": 184, "symmetry": "Ag", "relative_intensity": null, "raman_active": true, "kinetic_energy": "Nb 41%, Pt 35%, S 24%"}, {"frequency_cm-1": 187, "symmetry": "B1g", "relative_intensity": null, "raman_active": true, "kinetic_energy": "Nb 50%, S 29%, Pt 22%"}, {"frequency_cm-1": 188, "symmetry": "B2u (∥ b)", "relative_intensity": 8, "raman_active": false, "kinetic_energy": "Nb 50%, S 25%, Pt 25%"}, {"frequency_cm-1": 189, "symmetry": "B3u (∥ a)", "relative_intensity": 11, "raman_active": false, "kinetic_energy": "Nb 43%, Pt 34%, S 23%"}, {"frequency_cm-1": 235, "symmetry": "B2g", "relative_intensity": null, "raman_active": true, "kinetic_energy": "S 100%", "motion": "stretches Nb–S"}, {"frequency_cm-1": 238, "symmetry": "B3g", "relative_intensity": null, "raman_active": true, "kinetic_energy": "S 99%", "motion": "stretches Nb–S"}, {"frequency_cm-1": 247, "symmetry": "B1g", "relative_intensity": null, "raman_active": true, "kinetic_energy": "S 90%"}, {"frequency_cm-1": 247, "symmetry": "B3u (∥ a)", "relative_intensity": 0, "raman_active": false, "kinetic_energy": "S 86%"}, {"frequency_cm-1": 248, "symmetry": "Ag", "relative_intensity": null, "raman_active": true, "kinetic_energy": "S 89%"}, {"frequency_cm-1": 249, "symmetry": "B1u (∥ c)", "relative_intensity": 3, "raman_active": false, "kinetic_energy": "S 100%", "motion": "stretches Nb–S"}, {"frequency_cm-1": 250, "symmetry": "Au", "relative_intensity": null, "raman_active": false, "kinetic_energy": "S 100%", "motion": "stretches Nb–S"}, {"frequency_cm-1": 254, "symmetry": "B2u (∥ b)", "relative_intensity": 2, "raman_active": false, "kinetic_energy": "S 83%"}, {"frequency_cm-1": 293, "symmetry": "B1g", "relative_intensity": null, "raman_active": true, "kinetic_energy": "S 84%"}, {"frequency_cm-1": 293, "symmetry": "B2u (∥ b)", "relative_intensity": 3, "raman_active": false, "kinetic_energy": "S 82%, Nb 15%"}, {"frequency_cm-1": 294, "symmetry": "B3u (∥ a)", "relative_intensity": 3, "raman_active": false, "kinetic_energy": "S 80%, Nb 18%"}, {"frequency_cm-1": 296, "symmetry": "Ag", "relative_intensity": null, "raman_active": true, "kinetic_energy": "S 81%, Nb 18%"}, {"frequency_cm-1": 308, "symmetry": "B2u (∥ b)", "relative_intensity": 17, "raman_active": false, "kinetic_energy": "S 81%", "motion": "stretches Pt–S"}, {"frequency_cm-1": 311, "symmetry": "B3g", "relative_intensity": null, "raman_active": true, "kinetic_energy": "S 56%, Nb 41%", "motion": "stretches Nb–S"}, {"frequency_cm-1": 312, "symmetry": "B2g", "relative_intensity": null, "raman_active": true, "kinetic_energy": "S 73%, Nb 27%", "motion": "stretches Nb–S"}, {"frequency_cm-1": 312, "symmetry": "B3g", "relative_intensity": null, "raman_active": true, "kinetic_energy": "S 99%", "motion": "stretches Pt–S"}, {"frequency_cm-1": 312, "symmetry": "B1u (∥ c)", "relative_intensity": 0, "raman_active": false, "kinetic_energy": "S 99%", "motion": "stretches Pt–S"}, {"frequency_cm-1": 313, "symmetry": "Au", "relative_intensity": null, "raman_active": false, "kinetic_energy": "S 99%", "motion": "stretches Pt–S"}, {"frequency_cm-1": 313, "symmetry": "B2g", "relative_intensity": null, "raman_active": true, "kinetic_energy": "S 81%, Nb 18%", "motion": "stretches Pt–S and Nb–S"}, {"frequency_cm-1": 315, "symmetry": "B3u (∥ a)", "relative_intensity": 0, "raman_active": false, "kinetic_energy": "S 81%", "motion": "stretches Pt–S"}, {"frequency_cm-1": 317, "symmetry": "Au", "relative_intensity": null, "raman_active": false, "kinetic_energy": "S 70%, Pt 20%", "motion": "stretches Pt–S"}, {"frequency_cm-1": 318, "symmetry": "B1g", "relative_intensity": null, "raman_active": true, "kinetic_energy": "S 81%", "motion": "stretches Pt–S and Nb–S"}, {"frequency_cm-1": 320, "symmetry": "B3g", "relative_intensity": null, "raman_active": true, "kinetic_energy": "S 78%, Pt 19%", "motion": "stretches Pt–S"}, {"frequency_cm-1": 320, "symmetry": "B2g", "relative_intensity": null, "raman_active": true, "kinetic_energy": "S 79%, Pt 21%", "motion": "stretches Pt–S"}, {"frequency_cm-1": 321, "symmetry": "B1u (∥ c)", "relative_intensity": 25, "raman_active": false, "kinetic_energy": "S 78%, Pt 22%", "motion": "stretches Pt–S"}, {"frequency_cm-1": 322, "symmetry": "Ag", "relative_intensity": null, "raman_active": true, "kinetic_energy": "S 86%", "motion": "stretches Pt–S and Nb–S"}, {"frequency_cm-1": 325, "symmetry": "B1u (∥ c)", "relative_intensity": 100, "raman_active": false, "kinetic_energy": "S 59%, Nb 40%", "motion": "stretches Nb–S"}, {"frequency_cm-1": 327, "symmetry": "Au", "relative_intensity": null, "raman_active": false, "kinetic_energy": "S 68%, Nb 28%", "motion": "stretches Nb–S"}, {"frequency_cm-1": 327, "symmetry": "B2u (∥ b)", "relative_intensity": 7, "raman_active": false, "kinetic_energy": "S 83%", "motion": "stretches Pt–S"}, {"frequency_cm-1": 330, "symmetry": "B3u (∥ a)", "relative_intensity": 0, "raman_active": false, "kinetic_energy": "S 85%", "motion": "stretches Pt–S"}, {"frequency_cm-1": 336, "symmetry": "B1g", "relative_intensity": null, "raman_active": true, "kinetic_energy": "S 94%", "motion": "stretches Pt–S"}, {"frequency_cm-1": 341, "symmetry": "B3u (∥ a)", "relative_intensity": 0, "raman_active": false, "kinetic_energy": "S 85%", "motion": "stretches Pt–S"}, {"frequency_cm-1": 342, "symmetry": "Ag", "relative_intensity": null, "raman_active": true, "kinetic_energy": "S 93%", "motion": "stretches Pt–S"}, {"frequency_cm-1": 344, "symmetry": "B1g", "relative_intensity": null, "raman_active": true, "kinetic_energy": "S 94%"}, {"frequency_cm-1": 344, "symmetry": "Ag", "relative_intensity": null, "raman_active": true, "kinetic_energy": "S 93%"}, {"frequency_cm-1": 345, "symmetry": "B2u (∥ b)", "relative_intensity": 0, "raman_active": false, "kinetic_energy": "S 85%", "motion": "stretches Pt–S"}, {"frequency_cm-1": 384, "symmetry": "B3u (∥ a)", "relative_intensity": 1, "raman_active": false, "kinetic_energy": "S 89%", "motion": "stretches Nb–S and Pt–S"}, {"frequency_cm-1": 384, "symmetry": "B2u (∥ b)", "relative_intensity": 6, "raman_active": false, "kinetic_energy": "S 79%, Nb 17%", "motion": "stretches Nb–S"}, {"frequency_cm-1": 384, "symmetry": "Ag", "relative_intensity": null, "raman_active": true, "kinetic_energy": "S 72%, Nb 25%", "motion": "stretches Nb–S"}, {"frequency_cm-1": 385, "symmetry": "B1g", "relative_intensity": null, "raman_active": true, "kinetic_energy": "S 73%, Nb 23%", "motion": "stretches Nb–S"}, {"frequency_cm-1": 398, "symmetry": "B2u (∥ b)", "relative_intensity": 6, "raman_active": false, "kinetic_energy": "S 86%", "motion": "stretches Nb–S and Pt–S"}, {"frequency_cm-1": 400, "symmetry": "Ag", "relative_intensity": null, "raman_active": true, "kinetic_energy": "S 89%", "motion": "stretches Nb–S and Pt–S"}, {"frequency_cm-1": 401, "symmetry": "B1g", "relative_intensity": null, "raman_active": true, "kinetic_energy": "S 84%, Nb 16%", "motion": "stretches Nb–S and Pt–S"}, {"frequency_cm-1": 401, "symmetry": "B3u (∥ a)", "relative_intensity": 11, "raman_active": false, "kinetic_energy": "S 84%, Nb 15%", "motion": "stretches Nb–S and Pt–S"}, {"frequency_cm-1": 402, "symmetry": "B2u (∥ b)", "relative_intensity": 3, "raman_active": false, "kinetic_energy": "S 86%", "motion": "stretches Pt–S and Nb–S"}, {"frequency_cm-1": 403, "symmetry": "B3u (∥ a)", "relative_intensity": 10, "raman_active": false, "kinetic_energy": "S 78%, Nb 18%", "motion": "stretches Nb–S and Pt–S"}, {"frequency_cm-1": 404, "symmetry": "Ag", "relative_intensity": null, "raman_active": true, "kinetic_energy": "S 91%", "motion": "stretches Pt–S and Nb–S"}, {"frequency_cm-1": 407, "symmetry": "B1g", "relative_intensity": null, "raman_active": true, "kinetic_energy": "S 96%", "motion": "stretches Pt–S"}]}, "ground_state": {"method": "r²SCAN", "program": "dft", "energy_above_hull_meV_per_atom": 0, "magnetic_order": "none"}, "notes_on_the_results": {"notes": ["The Born charges, as means over directions and each element's atoms, are −0.61 for Pt, 3.30 for Nb and −0.59 for S. A line's dipole needn't follow from the mean Born charges, since their principal values run from −2.18 to 0.43 for Pt, from 1.14 to 5.04 for Nb and from −1.49 to 0.27 for S.", "The remaining notes are on the crystal's structure and ground state.", "At its size, the gap in r²SCAN is typically 20 to 40% too narrow, by our tests, and can be under half the real one."]}, "run_times": {"this_property": ["r²SCAN DFPT Γ-point phonons, permittivity and Born charges with their ground state (26 atoms, 60 k-points, 300-point k-mesh for the density and further k-points of its own for the field's response): 15 min on 16 vCPUs (Intel Xeon)."]}}